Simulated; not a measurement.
{"formula": "K2Mg2PoO6", "space_group": "C2/m", "property": "band gap", "method": {"name": "HSE06, without phonons or spin–orbit coupling, but for the values that name the coupling", "program": "dft", "known_error": "In our tests on 150 semiconductors to which it gave 1 to 4 eV, HSE06 missed the measured gap by 0.3 eV on average, and was up to about 1 eV too narrow in ionic ones."}, "notes": ["The change that spin–orbit coupling makes to the gap is from HSE06 made self-consistent with it.", "Coordinates of k are in the reciprocal axes of the conventional cell.", "The remaining notes are on the crystal's structure and ground state.", "Nearly all the compounds of Po from which the hull is built are copies of like elements' compounds, so a missing competing phase is likelier than usual."], "structure": {"cell": {"a": 5.466, "b": 9.365, "c": 6.566, "beta": 107.98}, "sites": [["K", "4g", 0, 0.1745, 0], ["Mg", "4h", 0, 0.335, 0.5], ["Po", "2c", 0, 0, 0.5], ["O", "4i", 0.2571, 0, 0.3283], ["O", "8j", 0.2217, 0.1628, 0.6732]], "relaxed_in": "r²SCAN", "starting_structure": "a guess, made by putting other elements into another crystal's structure, with its cell estimated from like compounds, by learned potentials and a fit to DFT's volumes"}, "values": {"band_gap_eV": 3.45, "gap_type": "indirect", "valence_top_at": "zone-boundary point k = (0, 1, 0)", "conduction_bottom_at": "Γ", "least_direct_gap_eV": 3.73, "least_direct_gap_at": "Γ", "band_gap_with_spin_orbit_eV": 3.49, "least_direct_gap_with_spin_orbit_eV": 3.77}, "ground_state": {"method": "r²SCAN", "program": "dft", "energy_above_hull_meV_per_atom": 0, "band_gap_eV": 2.36, "band_gap_with_spin_orbit_eV": 2.4, "magnetic_order": "none"}, "run_times": {"this_property": ["HSE06 single point with band energies, 2 runs (11 atoms): 12 s (3×3×3 k-mesh, bands at 1 k-point) and 31 s (63 k-points, bands at 6 k-points) on 16 vCPUs (Intel Xeon).", "HSE06+SOC single point with band energies (11 atoms, 3×3×3 k-mesh, bands at 1 k-point): 94 s on 16 vCPUs (Intel Xeon).", "Together these used 37 vCPU-minutes."]}}